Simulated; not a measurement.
{"reaction": "Pt(PF3)3 + N2H4 → Pt(NH2)2(PF3)3", "what": "Oxidative addition in the gas: the metal inserts into the N–NH2 bond of N2H4.", "about": "One reaction of two uncharged molecules in the gas. The first is a precursor for atomic layer or chemical vapour deposition, a fragment of one or the product of its earlier exchanges, and the other a co-reactant, etchant, by-product or radical that it may meet. Such reactions run where doses overlap, and are only analogues of those on a surface. The reaction was listed by rule, so the same pair may react faster in another way, and its molecules may never have been made. Each is taken as a monomer, though some, such as BH3 and many of Al's, dimerise. Formulas show which atoms are joined, and no multiple bonds.", "method": {"program": "PySCF 2.15.1, in Gaussian basis sets with density fitting. Elements beyond Kr have scalar-relativistic core potentials, and lighter ones no relativity.", "search": "The learned potential OrbMol-v2 searched each molecule's shapes, conformers and spins. It sought the path from random guesses with the bonds half made, and by drawing the free molecules together, and followed each saddle down on both sides. Isomers of one complex are taken to interconvert freely.", "structures": "The lowest few forms of each molecule and the lowest path's saddles were relaxed in ωB97X-D3(BJ), in def2-TZVP with def2-SVP on C and H. So were that path's intermediates, and the reactants' complex and the deepest one where the potential binds them by over 34 kJ/mol, in one whole spin. That functional also gave the harmonic vibrations (by finite differences), the dipoles, the Mayer bond orders and the Hirshfeld charges, whose free atoms are spherical, spin-restricted Hartree–Fock ones."}, "no_result": "No minimum was found in which Pt(NH2)2(PF3)3 stays as it's written. In ωB97X-D3(BJ) the lowest of its 4 starts relaxed to a form in which a new P–N bond has formed. So no path was sought.", "run_times": ["search over shapes, conformers and spins, with the learned potential OrbMol-v2, 3 runs (6 to 19 atoms): 16 to 121 s each on 4 vCPUs (AMD EPYC).", "ωB97X-D3(BJ) relaxations and vibrations, and single points in four functionals, in PySCF, 2 runs (13 to 19 atoms): 1,289 to 3,506 s each on 32 vCPUs (AMD EPYC, Intel Xeon).", "ωB97X-D3(BJ) relaxations and vibrations, and single points in four functionals, in PySCF (6 atoms): 35 s on 4 vCPUs (AMD EPYC)."]}